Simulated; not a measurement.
{"film": "amorphous In–Zn oxide (In:Zn = 1:2)", "defect": "an added H₂ molecule", "series": "H₂ molecules in amorphous In–Zn oxide (In:Zn = 1:2), from site to site", "method": "Plane-wave PAW DFT in our DFT code, at the one k-point (¼, ¼, ¼) and at the film's own fixed lattice. r²SCAN found the structures, with the middle of a smooth cutoff at 330 eV in the searches and then at 540 eV. HSE06, DD-PBE0 and HISS are single points at those structures, at 510 eV. DD-PBE0 has 1/ε∞ = 0.249 of exact exchange, by the film's calculated ε∞, and HISS is a double range-separated hybrid. An even number of electrons was relaxed without spin, and then tested for a lower magnetic state in r²SCAN, but in the hybrids only at saddles with a narrow gap. \"HSE06, relaxed\" is no single point, but has each structure converged again in HSE06. At each charge DFT relaxed starting structures about the site, and for a full shell that stayed there a learned potential proposed more. The lowest form at the site was taken, which needn't be the lowest in the cell. Where hops were searched, it then settled, step by step, into any lower minimum that it reaches with its electrons kept, either over less than 0.2 eV or, if that minimum is no hop away, by a way no higher than its lowest hop. Values are for the settled form unless they say otherwise. Only intact H₂ was searched, and a split pair may lie lower. Its turning is treated as a harmonic vibration, which is crude in a wide void. A hop moves an O or H by over 1.5 Å to another site, or changes what an H is bonded to. It keeps any trapped electrons at every minimum and saddle on its way, and in r²SCAN has a barrier back of at least 0.15 eV. Its barrier is r²SCAN's highest saddle over the start, with no zero-point energy or correction for images. Where it has several, those within 0.1 eV of that one were tested too, and some lower ones, as where its prefactor is large. Its rate adds the waiting time over any of them that lengthens the wait by a quarter or more in some method. An untested one may still be the slowest. A rate is along that one way, and counts no time in any minimum but the start. A hop's end may fall further. A single hop may be undone, so these aren't the activation energies of diffusion. Climbing-image nudged elastic bands (NEBs) ran towards the likeliest neighbouring minima. A saddle was sought at each hump, and any that converged was relaxed down both sides, until saddles, or NEBs with no hump, joined the two ends, or a few rounds had run. The lowest hops found are given, with each sort of end in turn. Rates are from harmonic transition-state theory with quantum modes and no thermal expansion, times Skodje and Truhlar's tunnelling factor for a parabolic barrier. A prefactor is one saddle's rate divided by exp(−barrier/kT), so it includes the zero-point energy, which the barrier leaves out. Every method's rate has r²SCAN's prefactor, in which any other mode within 15 cm⁻¹ of zero counts as 15. The modes are the whole cell's, at the lower cutoff. Structures and charges are r²SCAN's. In, Ga and Zn count as bonded to O within 2.65, 2.35 and 2.5 Å, and to H within 2.45, 2.2 and 2.25. A bond to O is broken or made if it passes that by 0.15 Å on both sides. Coordinates are in Å from the O, the vacant site, the H or the middle of two H.", "film's_making": "The film is modelled by 7 cubic, periodic and stoichiometric cells of 156 atoms, with no surface and no hydrogen of their own. A learned potential cooled each from a melt, at 10 K/ps from 1,900 to 700 K, at no pressure. 1 more of this film's cells was dropped for beginning to crystallise. r²SCAN relaxed the cells to zero pressure, though a cube keeps a shear stress of about 1 GPa, and aged them: it put a vacancy (neutral, and +2) or a proton at each O, or a hydride beside each metal atom, relaxed, undid that and relaxed again, and kept any form that was over 0.04 eV lower with no O–O or metal–metal bond. A wider search can still find lower ones. A sputtered or ALD film isn't made so, and its structure may differ.", "known_errors": "At 34 sites r²SCAN's search was repeated with twice the effort and another seed. Of their 50 lowest barriers, 37 stayed within 0.05 eV. The rest moved by a median of 24%, and three several-fold, mostly as the defect began in another form. At the full cutoff and with opposite finite differences, 12 hops' r²SCAN prefactors moved by 0.08 of a decade (root mean square; 20%), but the harmonic approximation itself wasn't tested. Converged again in cells eight times as large, in r²SCAN at the lower cutoff, 61 barriers moved by 0.10 eV (root mean square; 12% of their mean), and most where the defect rearranges the film widely. Nine more had saddles whose filled level lay over r²SCAN's conduction edge or within 0.3 eV of it, and at least four of those ionised. Even with their electrons kept at the defect, the nine fell by 25% on average (17% in HSE06 at those structures), and two by over 75%. At the same structures, 31 r²SCAN barriers differed in VASP by 0.05 eV (root mean square; 6%). Against the RPA at the same structures, 36 barriers of defects with H were on average 12% lower in r²SCAN, and 7 to 8% in HSE06 and DD-PBE0, while HISS's scattered by 12%. For 24 of bare vacancies, the root mean square difference was 5% in HSE06 and DD-PBE0, 10% in r²SCAN and 14% in HISS.", "lab_check": "We found no measured barrier or rate that is known to be this defect's, so these values are unchecked. Models of films' anneals and transistors' drift that were built on like calculations have missed their tests against measurements.", "cell": {"atoms": "In24 Zn48 O84", "side_Å": 12.48, "film's_density_g/cm³": 6.17}, "site": "cell 4, site 121, an O that was chosen beside its cell's widest void", "charges": [{"charge": "0", "start": {"hydrogen_is": "H₂", "hydrogen": [{"nearest_O_Å": 2.289, "other_H_Å": 0.749, "Bader_charge_e": 0.0}, {"nearest_O_Å": 2.264, "other_H_Å": 0.749, "Bader_charge_e": -0.01}]}, "search": "33 relaxations at neighbouring places, 32 NEBs and 32 saddles", "hops": [{"hop": "from H₂ to one H on metal and a hydroxyl", "saddles_on_the_way": 1, "H_moves_Å": [0.87, 1.21], "film's_change": {"furthest_move": "Zn by 0.60 Å", "move_over_0.5_Å": "1 Zn and 1 O", "bonds_broken": "1 Zn–O"}, "saddle": {"its_unstable_mode_moves_most": "H", "hydrogen": [{"nearest_O_Å": 2.301, "its_metals": "Zn at 1.79 Å (3 O)", "other_H_Å": 0.866, "Bader_charge_e": -0.34}, {"nearest_O_Å": 1.443, "next_O_Å": 2.51, "between_those_O_Å": 2.85, "nearest_O's_metals": "Zn at 1.94 Å (4 O), Zn at 1.98 Å (4 O), In at 2.12 Å (5 O)", "other_H_Å": 0.866, "Bader_charge_e": 0.31}], "atoms_within_3.5_Å_of_the_moving_H_xyz": "H 0.00 0.00 0.00; H -0.85 -0.03 -0.14; O 1.43 0.17 0.02; Zn 1.09 0.87 -1.80; Zn 1.76 -1.44 1.05; O 0.38 -2.48 0.02; Zn -2.41 -0.92 -0.13; O -0.17 1.96 1.83; In 1.62 2.13 0.78; O 0.16 -0.48 -2.78; O 0.54 2.58 -1.05; Zn -1.98 2.08 1.08; O -2.91 0.33 1.26; In 0.30 -2.43 -2.13; Zn -1.06 -3.09 1.24", "imaginary_wavenumber_cm⁻¹": 333}, "end": {"hydrogen_is": "one H on metal and a hydroxyl", "hydrogen": [{"nearest_O_Å": 2.43, "its_metals": "Zn at 1.65 Å (3 O)", "other_H_Å": 1.505, "Bader_charge_e": -0.46}, {"nearest_O_Å": 0.992, "next_O_Å": 2.54, "between_those_O_Å": 2.77, "nearest_O's_metals": "Zn at 2.00 Å (4 O), Zn at 2.08 Å (4 O), In at 2.19 Å (5 O)", "other_H_Å": 1.505, "Bader_charge_e": 0.57}]}, "end_over_the_start_eV": {"r²SCAN": -0.13, "HSE06": -0.16, "DD-PBE0": -0.16, "HISS": -0.12, "HSE06, relaxed": -0.15}, "barrier_eV": {"r²SCAN": 0.27, "HSE06": 0.33, "DD-PBE0": 0.33, "HISS": 0.41, "HSE06, relaxed": 0.35}, "barrier's_range_across_methods": {"eV": 0.14, "percent_of_their_mean": 40}, "zero-point_change_eV": 0.0, "rates": {"100 °C": {"prefactor_THz": 0.48, "log10_of_the_rate_per_second": {"r²SCAN": 8.0, "HSE06": 7.3, "DD-PBE0": 7.2, "HISS": 6.1, "HSE06, relaxed": 6.9}, "range_in_decades": 1.8, "H's_rate_over_D's": 1.6}, "250 °C": {"prefactor_THz": 0.33, "log10_of_the_rate_per_second": {"r²SCAN": 8.9, "HSE06": 8.4, "DD-PBE0": 8.3, "HISS": 7.6, "HSE06, relaxed": 8.1}, "range_in_decades": 1.3, "H's_rate_over_D's": 1.6}, "400 °C": {"prefactor_THz": 0.26, "log10_of_the_rate_per_second": {"r²SCAN": 9.4, "HSE06": 9.0, "DD-PBE0": 8.9, "HISS": 8.3, "HSE06, relaxed": 8.8}, "range_in_decades": 1.0, "H's_rate_over_D's": 1.5}}}, {"hop": "from H₂ to one H on metal and a hydroxyl", "saddles_on_the_way": 1, "H_moves_Å": [0.56, 1.53], "film's_change": {"furthest_move": "Zn by 0.84 Å", "move_over_0.5_Å": "2 Zn", "bonds_broken": "1 Zn–O", "bonds_made": "2 Zn–O"}, "saddle": {"its_unstable_mode_moves_most": "H", "hydrogen": [{"nearest_O_Å": 2.268, "its_metals": "Zn at 1.77 Å (3 O)", "other_H_Å": 0.953, "Bader_charge_e": -0.37}, {"nearest_O_Å": 1.319, "next_O_Å": 2.51, "between_those_O_Å": 3.06, "nearest_O's_metals": "Zn at 2.07 Å (4 O), Zn at 2.11 Å (4 O), In at 2.16 Å (5 O), Zn at 2.18 Å (5 O)", "other_H_Å": 0.953, "Bader_charge_e": 0.37}], "atoms_within_3.5_Å_of_the_moving_H_xyz": "H 0.00 0.00 0.00; H -0.19 -0.71 -0.60; O 0.26 1.08 0.72; Zn -1.70 1.56 0.09; Zn -1.75 -1.44 -1.04; O -2.48 -0.24 0.33; O 2.34 -0.40 -1.01; In 2.16 1.52 -0.22; Zn 0.84 0.67 2.66; O 1.02 1.96 -1.99; Zn 2.27 -2.00 0.08; Zn 1.56 0.21 -2.68; O -0.51 -0.53 3.22; O 0.90 -3.05 -0.93; Zn -0.03 2.91 1.86", "imaginary_wavenumber_cm⁻¹": 825}, "end": {"hydrogen_is": "one H on metal and a hydroxyl", "hydrogen": [{"nearest_O_Å": 2.672, "its_metals": "Zn at 1.61 Å (3 O)", "other_H_Å": 2.022, "Bader_charge_e": -0.43}, {"nearest_O_Å": 0.972, "next_O_Å": 2.54, "between_those_O_Å": 3.34, "nearest_O's_metals": "Zn at 2.03 Å (4 O), Zn at 2.07 Å (4 O), In at 2.18 Å (5 O)", "other_H_Å": 2.022, "Bader_charge_e": 0.58}]}, "end_over_the_start_eV": {"r²SCAN": -0.06, "HSE06": -0.08, "DD-PBE0": -0.08, "HISS": 0.02, "HSE06, relaxed": -0.05}, "barrier_eV": {"r²SCAN": 0.52, "HSE06": 0.58, "DD-PBE0": 0.59, "HISS": 0.78, "HSE06, relaxed": 0.61}, "barrier's_range_across_methods": {"eV": 0.27, "percent_of_their_mean": 43}, "zero-point_change_eV": -0.07, "rates": {"100 °C": {"prefactor_THz": 31.0, "log10_of_the_rate_per_second": {"r²SCAN": 6.5, "HSE06": 5.6, "DD-PBE0": 5.5, "HISS": 2.9, "HSE06, relaxed": 5.3}, "range_in_decades": 3.6, "H's_rate_over_D's": 2.8}, "250 °C": {"prefactor_THz": 12.0, "log10_of_the_rate_per_second": {"r²SCAN": 8.1, "HSE06": 7.4, "DD-PBE0": 7.4, "HISS": 5.5, "HSE06, relaxed": 7.2}, "range_in_decades": 2.6, "H's_rate_over_D's": 2.4}, "400 °C": {"prefactor_THz": 6.8, "log10_of_the_rate_per_second": {"r²SCAN": 8.9, "HSE06": 8.5, "DD-PBE0": 8.4, "HISS": 7.0, "HSE06, relaxed": 8.3}, "range_in_decades": 2.0, "H's_rate_over_D's": 2.1}}}, {"hop": "H₂ moves to another place", "saddles_on_the_way": 2, "H_moves_Å": [4.64, 5.17], "film's_change": {"furthest_move": "O by 0.45 Å"}, "saddle": {"its_unstable_mode_moves_most": "H", "hydrogen": [{"nearest_O_Å": 1.869, "other_H_Å": 0.749, "Bader_charge_e": 0.06}, {"nearest_O_Å": 2.093, "its_metals": "Zn at 2.00 Å (4 O), In at 2.31 Å (5 O)", "other_H_Å": 0.749, "Bader_charge_e": -0.09}], "atoms_within_3.5_Å_of_the_moving_H_xyz": "H 0.00 0.00 0.00; H 0.52 0.06 0.54; Zn 0.32 -1.70 -1.01; O 0.35 -0.03 -2.06; O -1.53 1.71 -0.06; In 0.20 1.95 -1.24; O 0.10 -2.24 0.86; Zn -1.13 1.17 1.86; O 0.75 1.05 2.11; O 2.29 -1.76 -1.38; O -2.43 -0.16 2.26; Zn 2.43 0.01 -2.27; In -1.61 -2.14 2.11; O -1.16 -2.63 -1.95", "imaginary_wavenumber_cm⁻¹": 305}, "end": {"hydrogen_is": "H₂", "hydrogen": [{"nearest_O_Å": 2.057, "other_H_Å": 0.75, "Bader_charge_e": -0.03}, {"nearest_O_Å": 2.153, "other_H_Å": 0.75, "Bader_charge_e": -0.01}]}, "end_over_the_start_eV": {"r²SCAN": 0.38, "HSE06": 0.35, "DD-PBE0": 0.35, "HISS": 0.29, "HSE06, relaxed": 0.38}, "barrier_eV": {"r²SCAN": 1.18, "HSE06": 1.17, "DD-PBE0": 1.17, "HISS": 1.15, "HSE06, relaxed": 1.2}, "barrier's_range_across_methods": {"eV": 0.05, "percent_of_their_mean": 4}, "zero-point_change_eV": 0.08, "rates": {"100 °C": {"prefactor_THz": 0.026, "log10_of_the_rate_per_second": {"r²SCAN": -5.5, "HSE06": -5.3, "DD-PBE0": -5.4, "HISS": -5.1, "HSE06, relaxed": -5.7}, "range_in_decades": 0.7, "H's_rate_over_D's": 1.1}, "250 °C": {"prefactor_THz": 0.037, "log10_of_the_rate_per_second": {"r²SCAN": -0.8, "HSE06": -0.7, "DD-PBE0": -0.7, "HISS": -0.5, "HSE06, relaxed": -1.0}, "range_in_decades": 0.5, "H's_rate_over_D's": 1.2}, "400 °C": {"prefactor_THz": 0.043, "log10_of_the_rate_per_second": {"r²SCAN": 1.8, "HSE06": 1.9, "DD-PBE0": 1.9, "HISS": 2.0, "HSE06, relaxed": 1.7}, "range_in_decades": 0.4, "H's_rate_over_D's": 1.3}}}]}], "note_on_the_runs": "A run of rough relaxations has up to four, with the time of all and the steps of the longest.", "run_times": ["rough r²SCAN relaxations of a search, in our DFT code, 9 runs (158 atoms): 84 to 720 s each on 4 vCPUs (AMD EPYC, Intel Xeon).", "rough r²SCAN bands, with their saddles and descents, in our DFT code, 20 runs (158 atoms): 185 to 10,624 s each on 8 vCPUs (AMD EPYC, Intel Xeon).", "rough r²SCAN bands, with their saddles and descents, in our DFT code, 12 runs (158 atoms): 651 to 3,380 s each on 4 vCPUs (AMD EPYC, Intel Xeon).", "r²SCAN saddle search and single point, in our DFT code, 3 runs (158 atoms): 159 to 210 s each on 8 vCPUs (AMD EPYC).", "single points in HSE06, DD-PBE0, HISS, with the search for lower states, in our DFT code, 6 runs (158 atoms): 38 to 64 s each on one H100.", "HSE06 saddle search and single point, in our DFT code, 3 runs (158 atoms): 28 to 31 s each on one H100.", "r²SCAN relaxation and single point, in our DFT code, 3 runs (158 atoms): 130 to 172 s each on 8 vCPUs (AMD EPYC).", "HSE06 relaxation and single point, in our DFT code, 3 runs (158 atoms): 23 to 28 s each on one H100.", "the whole cell's rough r²SCAN force constants, by finite differences, in our DFT code, 4 runs (158 atoms): 166 to 188 s each on one H100."]}